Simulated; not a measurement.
{"series": "Reactions of IrCl3 in the gas: abstraction at Ir–Cl", "what_changes": "the other molecule", "about": "These values are gathered from the members' own records, and the series may have further members that aren't given here. A pair of members is compared in the methods that have both. The methods disagree on it if two put it in opposite orders, each by more than any stated margin, and it's otherwise too close to tell if one is within that margin. Signs are counted likewise. A percentage is null where the mean size is within the margin. Agreement between methods doesn't show that they're right.", "quantities": [{"quantity": "the reaction's enthalpy at 298 K, in kJ/mol", "methods_and_checks": ["Single points in def2-TZVPD in PySCF, on ωB97X-D3(BJ) structures (or in a few cases ωB97X-V's) that the learned potential OrbMol-v2 proposed, with harmonic thermal terms. Each is one reaction of free molecules in the gas, which was listed by rule, and the pair may react faster in another way. Against measurements on small molecules, ωB97M-V missed three of our five marks. Its reaction enthalpies are off by 7 kJ/mol on average (8%) in 27 cases with no transition metal, which passed, and by 20 (24%) in 14 with one, which missed. Its 16 rates of abstraction are off threefold on average, which passed. Its 12 other rates are off twentyfold, and their changes between like cases by 106%, which missed. The worst are its only two of transition metals: Ti(NMe2)4 with NH3 is ten million times too slow, for no known reason, and Fe(CO)4 with H2, which changes spin, 20,000 times too fast. Its 20 activation energies are off by 7 kJ/mol (42%), which missed. In that order CCSD(T), which lacks that Ti case, is off by 6%, 16%, elevenfold, eightfold and 21%. Four more cases have no calculated rate. Nearly all the rates are of silanes and germanes, and none is of Mo, W, Ru, Rh or Ir, nor of an exchange between centres, a silylation, an addition to an oxo or a transfer of O."], "members": [{"member": "IrCl3 + CH3 → IrCl2 + CH3Cl (IrCl3 as a triplet) (IrCl2 as a quartet)", "note": "Its own record has doubts.", "ωB97M-V": -132.1, "PW6B95-D3(BJ)": -110.7, "PBE0-D3(BJ)": -105.1, "r²SCAN-D4": -76.1}, {"member": "IrCl3 + H → IrCl2 + HCl (IrCl3 as a triplet) (IrCl2 as a quartet)", "note": "Its own record has doubts.", "ωB97M-V": -208.4, "PW6B95-D3(BJ)": -184.7, "PBE0-D3(BJ)": -177.1, "r²SCAN-D4": -167.2}, {"member": "IrCl3 + SiCl3 → IrCl2 + SiCl4 (IrCl3 as a triplet) (IrCl2 as a quartet)", "note": "Its own record has doubts.", "ωB97M-V": -241.4, "PW6B95-D3(BJ)": -206.0, "PBE0-D3(BJ)": -200.6, "r²SCAN-D4": -184.3}, {"member": "IrCl3 + SiH3 → IrCl2 + SiH3Cl (IrCl3 as a triplet) (IrCl2 as a quartet)", "note": "Its own record has doubts.", "ωB97M-V": -238.8, "PW6B95-D3(BJ)": -210.6, "PBE0-D3(BJ)": -201.2, "r²SCAN-D4": -184.6}], "agreement": {"margin": 4.0, "all methods": {"on_each_member's_sign": {"agree": 4, "disagree": 0}, "on_each_pair's_order": {"agree": 5, "disagree": 0, "too_close_to_tell": 1}}, "PW6B95-D3(BJ) against ωB97M-V": {"on_each_member's_sign": {"agree": 4, "disagree": 0}, "on_each_pair's_order": {"agree": 5, "disagree": 0, "too_close_to_tell": 1}, "mean_difference": 27.2, "mean_absolute_difference_as_percent_of_the_mean_size": 13.2, "mean_absolute_difference_in_changes_between_members_as_percent_of_their_mean_size": 13.0}, "PBE0-D3(BJ) against ωB97M-V": {"on_each_member's_sign": {"agree": 4, "disagree": 0}, "on_each_pair's_order": {"agree": 5, "disagree": 0, "too_close_to_tell": 1}, "mean_difference": 34.2, "mean_absolute_difference_as_percent_of_the_mean_size": 16.7, "mean_absolute_difference_in_changes_between_members_as_percent_of_their_mean_size": 13.3}, "r²SCAN-D4 against ωB97M-V": {"on_each_member's_sign": {"agree": 4, "disagree": 0}, "on_each_pair's_order": {"agree": 5, "disagree": 0, "too_close_to_tell": 1}, "mean_difference": 52.1, "mean_absolute_difference_as_percent_of_the_mean_size": 25.4, "mean_absolute_difference_in_changes_between_members_as_percent_of_their_mean_size": 13.8}}}, {"quantity": "the enthalpy of the fastest path's highest saddle over the free reactants at 298 K, in kJ/mol", "methods_and_checks": ["Single points in def2-TZVPD in PySCF, on ωB97X-D3(BJ) structures (or in a few cases ωB97X-V's) that the learned potential OrbMol-v2 proposed, with harmonic thermal terms. Each is one reaction of free molecules in the gas, which was listed by rule, and the pair may react faster in another way. Against measurements on small molecules, ωB97M-V missed three of our five marks. Its reaction enthalpies are off by 7 kJ/mol on average (8%) in 27 cases with no transition metal, which passed, and by 20 (24%) in 14 with one, which missed. Its 16 rates of abstraction are off threefold on average, which passed. Its 12 other rates are off twentyfold, and their changes between like cases by 106%, which missed. The worst are its only two of transition metals: Ti(NMe2)4 with NH3 is ten million times too slow, for no known reason, and Fe(CO)4 with H2, which changes spin, 20,000 times too fast. Its 20 activation energies are off by 7 kJ/mol (42%), which missed. In that order CCSD(T), which lacks that Ti case, is off by 6%, 16%, elevenfold, eightfold and 21%. Four more cases have no calculated rate. Nearly all the rates are of silanes and germanes, and none is of Mo, W, Ru, Rh or Ir, nor of an exchange between centres, a silylation, an addition to an oxo or a transfer of O."], "members": [{"member": "IrCl3 + CH3 → IrCl2 + CH3Cl (IrCl3 as a triplet) (IrCl2 as a quartet)", "note": "Its own record has doubts.", "ωB97M-V": -2.6, "PBE0-D3(BJ)": -1.0, "r²SCAN-D4": 9.6}, {"member": "IrCl3 + H → IrCl2 + HCl (IrCl3 as a triplet) (IrCl2 as a quartet)", "note": "Its own record has doubts.", "ωB97M-V": -159.2, "PW6B95-D3(BJ)": -157.6, "PBE0-D3(BJ)": -161.8, "r²SCAN-D4": -175.3}, {"member": "IrCl3 + SiH3 → IrCl2 + SiH3Cl (IrCl3 as a triplet) (IrCl2 as a quartet)", "note": "Its own record has doubts.", "ωB97M-V": -199.3, "PBE0-D3(BJ)": -188.4, "r²SCAN-D4": -183.4}], "agreement": {"margin": 4.0, "all methods": {"on_each_member's_sign": {"agree": 2, "disagree": 0, "too_close_to_tell": 1}, "on_each_pair's_order": {"agree": 3, "disagree": 0}}, "PBE0-D3(BJ) against ωB97M-V": {"on_each_member's_sign": {"agree": 2, "disagree": 0, "too_close_to_tell": 1}, "on_each_pair's_order": {"agree": 3, "disagree": 0}, "mean_difference": 3.3, "mean_absolute_difference_as_percent_of_the_mean_size": 4.2, "mean_absolute_difference_in_changes_between_members_as_percent_of_their_mean_size": 6.9}, "r²SCAN-D4 against ωB97M-V": {"on_each_member's_sign": {"agree": 2, "disagree": 0, "too_close_to_tell": 1}, "on_each_pair's_order": {"agree": 3, "disagree": 0}, "mean_difference": 4.0, "mean_absolute_difference_as_percent_of_the_mean_size": 12.2, "mean_absolute_difference_in_changes_between_members_as_percent_of_their_mean_size": 16.3}}}]}